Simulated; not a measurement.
{"material": "P-62m Yb₃Si₅(10-10) on R-3c Al₂O₃(0001)", "family": "metals on semiconductors and insulators", "design": {"substrate": "Al2O3", "film": "Yb3Si5", "fit": 1}, "method": "One abrupt interface between two stoichiometric slabs in vacuum, at 0 K, with the film strained to the substrate. Indices are on the axes of each space group's standard setting. Each crystal was relaxed beforehand in r²SCAN+rVV10 in VASP. The learned potential PET-MAD ranked its faces and endings, and with D3 chose the arrangement, and but for magnetic metals and some other magnets set the film's thinning and inner displacements and each slab's far face, which DFT holds as they are. r²SCAN+rVV10 in our DFT code (PAW, 480 eV, dipole correction) relaxed up to 6 Å on each side of the interface, and the same atoms of each slab alone, for up to three pairs of endings. The values are those of the pair with the highest work of separation less the cost of its two cuts, which is the potential's less what the bare slabs gain in DFT. Band edges are those of the unstrained bulk crystals in HSE06, plus any spin–orbit shift from r²SCAN in VASP, lined up by the atoms' potentials in each slab's middle, and followed to the interface along any field there.", "check_against_measurements": {"summary": "The barriers were compared with published measurements on 249 pairs, whatever face was measured and with a pair's two barriers related by its measured gap, and were 0.45 eV off for electrons and 0.53 for holes (root mean square), with the largest misses on wide gaps. Their differences between two substrates under one metal beat predicting none, though for electrons only narrowly without the gaps of over 5 eV, but those between two metals on one substrate didn't: they were 0.44 eV off against 0.38, though 70% of those measured at 0.2 eV or more had the right sign. The works were compared with those of 62 pairs, mostly from liquid drops on ceramics or glass and then raised by 28% (the median by which the solid metals' calculated surface energies exceed their liquids' measured surface tensions), and were 0.76 J/m² too high on average, most of all on nitrides, SiC and diamond, and their differences were worse than predicting none (1.04 against 0.54 J/m²). The dipole is unchecked. Where two metals' barriers were calculated to differ by 0.65 eV or more, the measured difference was typically a third of that, so a ranking of metals is the calculation's, and may not hold in real contacts. The 25 electron barriers that were calculated at 0.6 eV or less, with 1.5 eV or more for holes, were 0.5 eV too low on average. About a fifth of the library was added after this comparison: most of its magnets, ordered alloys and semimetals, every crystal of over 24 atoms, and those with Pr, Nd or a noble gas. Eleven electron barriers with those metals, seven of them Cr's, were then 0.77 eV off, or 0.43 without Cr on BN, which was 2.2 eV too low. Three more were stopped unfinished.", "properties": {"electron barrier": {"bar": "missed, with an error in a change of substrate of 0.63 eV, against a bar of 0.40 and 1.31 for predicting no change", "least_change_taken_as_resolved": "0.65 eV"}, "hole barrier": {"bar": "missed, with an error in a change of substrate of 0.80 eV, against a bar of 0.40 and 1.71 for predicting no change", "least_change_taken_as_resolved": "0.8 eV"}}, "failed": {"a barrier's change between two metals on one substrate": "an error of 0.44 eV, against a bar of 0.40 and 0.38 for predicting no change", "work of separation": "an error in a change of 1.04 J/m², against a bar of 0.45 and 0.54 for predicting no change"}}, "warnings": ["Nothing tests how far the two crystals would react in time, or whether this interface could be grown. Other faces, endings or oxygen contents can give very different values."], "caution": "Some of these results are doubtful; see the notes after them.", "substrate": {"formula": "Al2O3", "space_group": "R-3c", "lattice_lengths_A": [4.749, 4.749, 12.952], "face": "(0001)", "cells_in_the_ending": 1, "outer_planes_before_relaxing": "Al, O₃ at 0.8 Å, Al at 1.7 Å, Al at 2.2 Å", "on_the_relaxed_bare_face": "each element's outermost atom lies at a depth of 0.0 Å for Al and 0.2 Å for O", "hse06_gap_eV": 8.2, "r2scan_rvv10_gap_without_spin_orbit_coupling_eV": 7.18, "spin_orbit_coupling_included": false, "bare_ionisation_energy_eV": 7.6, "bare_electron_affinity_eV": -0.6}, "film": {"formula": "Yb3Si5", "space_group": "P-62m", "lattice_lengths_A": [6.852, 6.852, 4.198], "face": "(10-10)", "cells_in_the_ending": 1, "outer_planes_before_relaxing": "YbSi, YbSi₂ at 2.0 Å", "on_the_relaxed_bare_face": "each element's outermost atom lies at a depth of 0.0 Å for Si and 0.1 Å for Yb", "note": "The lattice lengths are the unstrained crystal's, and the bare levels the strained film's.", "bare_work_function_eV": 3.5}, "fit": "2 cells of Yb₃Si₅(10-10) on 3 of Al₂O₃(0001), with [0001] along [10-10], in 58.6 Å² and 152 atoms; the film is strained by +4.0% and −2.0% in the plane and +0.1% along its normal", "values": {"electron_barrier_eV": 3.02, "hole_barrier_eV": 5.17, "work_of_separation_J_per_m2": 1.45, "shortest_distance_across_A": 2.39, "interface_dipole_eV": 1.07}, "standard_errors": {"work_of_separation_J_per_m2": 0.04, "electron_barrier_eV": 0.58, "hole_barrier_eV": 0.58, "interface_dipole_eV": 0.25, "shortest_distance_across_A": 0.02}, "definitions": {"electron_barrier_eV": "The substrate's conduction edge less the Fermi level.", "hole_barrier_eV": "The Fermi level less the substrate's valence edge.", "work_of_separation_J_per_m2": "The energy to part the interface into two relaxed slabs, with the film still strained.", "shortest_distance_across_A": "The shortest distance between an atom of the substrate and one of the film.", "interface_dipole_eV": "How far joining raises the film's levels against the substrate's, from where a common vacuum level puts them.", "standard_errors": "Rough allowances for tied endings, a field in a slab, charge in r²SCAN's bands or a semimetal's gap on the k-mesh. They aren't statistical, and leave out the method's own error."}, "search": ["the learned potential PET-MAD, with D3's dispersion, relaxed 64 placings of 2 pairs of endings, and has a work of separation of 1.52 J/m² for this one", "Al₂O₃ ends, before relaxing and in one cell of its face, in Al, O₃ at 0.8 Å, Al at 1.7 Å, Al at 2.2 Å", "Yb₃Si₅ ends, before relaxing and in one cell of its face, in YbSi, YbSi₂ at 2.0 Å", "the potential has no spin, and was given Ca in place of Yb"], "other_endings": ["in the same DFT with Yb₃Si₅ ending in YbSi₂, YbSi₂ at 2.1 Å, which ranks 0.11 J/m² behind: electron barrier 4.19 eV, hole barrier 4.01 eV, dipole +0.58 eV and work of separation 1.36 J/m², with a bare work function of 4.17 eV for Yb₃Si₅ and Yb–O nearest across (its joined cell's furthest atom, of Yb, moved 1.58 Å; less sure, for a rearranged joined cell)", "another pair of endings ties with the first, in this ranking or in the potential's alone, so its values could have come first"], "bonding": "shortest distance across 2.39 Å (Yb–O, the film's atom first); contacts within 1.17 times their covalent radii and 0.7 Å of both atoms' shortest: Yb–O 6.8 per nm² at 2.39–2.54 Å, Si–Al 3.4 per nm² at 2.39–2.52 Å", "structure": {"cell_A": [[0.0, 8.226, 0.0], [-7.124, -4.113, 0.0], [0.0, 0.0, 43.2]], "symbols": "Al O O O Al Al O O O Al Al O O O Al Al O O O Al Al O O O Al Al O O O Al Al O O O Al Al O O O Al Al O O O Al Al O O O Al Al O O O Al Al O O O Al Al O O O Al Al O O O Al Al O O O Al Al O O O Al Al O O O Al Al O O O Al Al O O O Al Al O O O Al Al O O O Al Al O O O Al Al O O O Al Al O O O Al Si Si Yb Yb Si Si Yb Si Si Si Yb Yb Si Si Yb Si Si Si Yb Yb Si Si Yb Si Si Si Yb Yb Si Si Yb Si", "substrate_atoms": 120, "positions_from_the_learned_potential_A": [[-4.75, 2.74, 7.59], [-3.95, 1.27, 7.79], [-3.87, 4.17, 7.79], [-1.68, 2.78, 7.79], [-2.37, 1.37, 8.67], [-7.12, 4.11, 8.93], [-3.11, 0.09, 9.93], [-0.9, 1.37, 9.93], [-3.11, 2.65, 9.93], [-4.75, 2.74, 10.81], [-2.37, 1.37, 11.27], [-4.02, 4.0, 12.11], [-6.2, 2.74, 12.11], [-4.02, 1.48, 12.11], [-2.37, 4.11, 12.95], [-4.75, 2.74, 13.43], [-3.1, 2.85, 14.27], [-5.67, 4.11, 14.27], [-0.73, 1.26, 14.27], [-2.37, 1.37, 15.11], [-4.75, 0.0, 15.59], [-1.65, 2.63, 16.43], [-3.83, 1.37, 16.43], [-1.65, 0.11, 16.43], [-4.75, 2.74, 17.27], [-2.37, 1.37, 17.75], [-5.48, 1.48, 18.59], [-3.29, 2.74, 18.59], [-5.48, 4.0, 18.59], [-2.39, 4.09, 19.45], [-4.76, 2.74, 19.93], [-4.02, 1.27, 20.78], [-3.83, 4.1, 20.76], [-1.66, 2.85, 20.8], [-2.42, 1.41, 21.79], [-4.77, 0.06, 22.09], [-3.16, 0.08, 22.95], [-0.89, 1.34, 22.88], [-3.16, 2.66, 23.05], [-4.85, 2.8, 23.61], [-7.12, -1.37, 7.59], [-6.32, -2.84, 7.79], [-6.25, 0.06, 7.79], [-4.05, -1.33, 7.79], [-4.75, 5.48, 8.67], [-2.37, 4.11, 8.93], [-5.49, 4.2, 9.93], [-3.27, 5.48, 9.93], [-5.49, -1.46, 9.93], [-7.12, -1.37, 10.81], [-4.75, -2.74, 11.27], [-6.4, -0.11, 12.11], [-1.45, 2.74, 12.11], [-6.4, -2.63, 12.11], [-4.75, -0.0, 12.95], [-7.12, -1.37, 13.43], [-5.48, -1.26, 14.27], [-0.92, 4.11, 14.27], [-3.1, 5.37, 14.27], [-4.75, 5.48, 15.11], [-7.12, 4.11, 15.59], [-4.02, -1.48, 16.43], [-6.2, -2.74, 16.43], [-4.02, 4.22, 16.43], [-0.0, 2.74, 17.27], [-4.75, 5.48, 17.75], [-0.73, 1.48, 18.59], [-5.67, -1.37, 18.59], [-0.73, 4.0, 18.59], [-4.77, 0.03, 19.43], [-0.0, 2.74, 19.92], [-6.42, -2.87, 20.72], [-6.21, 0.02, 20.74], [-3.87, -1.31, 20.85], [-4.76, 5.43, 21.77], [-7.12, 4.1, 22.02], [-5.55, 4.18, 22.82], [-3.22, 5.42, 22.92], [-5.47, -1.42, 22.73], [-7.02, -1.42, 23.45], [-2.37, -1.37, 7.59], [-1.57, 5.38, 7.79], [-1.5, 0.06, 7.79], [-6.43, 2.78, 7.79], [-7.12, 1.37, 8.67], [-4.75, -0.0, 8.93], [-0.74, 4.2, 9.93], [-5.65, 1.37, 9.93], [-0.74, 6.76, 9.93], [-2.37, 6.85, 10.81], [-0.0, 5.48, 11.27], [-1.65, -0.11, 12.11], [-3.83, -1.37, 12.11], [-1.65, 5.6, 12.11], [-0.0, 8.23, 12.95], [-2.37, 6.85, 13.43], [-0.73, 6.97, 14.27], [-3.29, -0.0, 14.27], [-5.48, 1.26, 14.27], [-0.0, 5.48, 15.11], [-2.37, 4.11, 15.59], [-6.4, 2.63, 16.43], [-1.45, 5.48, 16.43], [-6.4, 0.11, 16.43], [-2.37, 6.85, 17.27], [-7.12, 1.37, 17.75], [-3.1, 5.6, 18.59], [-0.92, 6.85, 18.59], [-3.1, -0.11, 18.59], [-7.09, 4.12, 19.41], [-2.36, 6.85, 19.77], [-1.65, 5.46, 20.84], [-1.57, -0.07, 20.86], [-6.43, 2.82, 20.73], [-7.09, 1.37, 21.76], [-2.41, 4.04, 22.13], [-0.79, 4.16, 22.97], [-5.65, 1.35, 22.97], [-0.79, 6.79, 22.91], [-2.44, -1.39, 22.28], [-2.18, 2.88, 35.53], [-6.94, -1.23, 35.58], [-4.59, 0.82, 35.61], [-1.0, 4.94, 33.46], [-3.43, 2.88, 33.53], [-5.8, -1.23, 33.51], [-4.68, 0.83, 31.51], [-2.25, 2.88, 31.49], [-5.83, -1.23, 29.56], [-3.45, -1.18, 29.46], [-1.07, 4.95, 29.49], [-4.73, 0.8, 27.47], [-7.09, -1.2, 27.56], [-2.29, 2.78, 27.47], [-0.76, 5.47, 24.93], [-6.16, -1.98, 25.63], [-2.18, -1.23, 35.53], [-6.94, 2.88, 35.58], [-4.59, 4.94, 35.61], [-1.0, 0.82, 33.46], [-3.43, -1.23, 33.53], [-5.8, 2.88, 33.51], [-4.68, 4.94, 31.51], [-2.25, -1.23, 31.49], [-5.84, 2.87, 29.62], [-3.49, 2.84, 29.5], [-1.03, 0.82, 29.6], [-4.44, 4.97, 27.57], [-6.95, 2.89, 27.56], [-2.19, -1.08, 27.42], [-1.94, 0.86, 24.89], [-6.18, 3.77, 25.57]], "relaxed_positions_A": [[-4.75, 2.74, 7.59], [-3.95, 1.27, 7.79], [-3.87, 4.17, 7.79], [-1.68, 2.78, 7.79], [-2.37, 1.37, 8.67], [-7.12, 4.11, 8.93], [-3.11, 0.09, 9.93], [-0.9, 1.37, 9.93], [-3.11, 2.65, 9.93], [-4.75, 2.74, 10.81], [-2.37, 1.37, 11.27], [-4.02, 4.0, 12.11], [-6.2, 2.74, 12.11], [-4.02, 1.48, 12.11], [-2.37, 4.11, 12.95], [-4.75, 2.74, 13.43], [-3.1, 2.85, 14.27], [-5.67, 4.11, 14.27], [-0.73, 1.26, 14.27], [-2.37, 1.37, 15.11], [-4.75, 0.0, 15.59], [-1.65, 2.63, 16.43], [-3.83, 1.37, 16.43], [-1.65, 0.11, 16.43], [-4.75, 2.74, 17.27], [-2.37, 1.37, 17.75], [-5.48, 1.48, 18.59], [-3.29, 2.74, 18.59], [-5.48, 4.0, 18.59], [-2.39, 4.09, 19.46], [-4.76, 2.74, 19.94], [-4.02, 1.26, 20.77], [-3.83, 4.11, 20.74], [-1.66, 2.85, 20.79], [-2.42, 1.42, 21.8], [-4.77, 0.06, 22.1], [-3.15, 0.09, 22.96], [-0.88, 1.34, 22.89], [-3.16, 2.67, 23.03], [-4.85, 2.8, 23.64], [-7.12, -1.37, 7.59], [-6.32, -2.84, 7.79], [-6.25, 0.06, 7.79], [-4.05, -1.33, 7.79], [-4.75, 5.48, 8.67], [-2.37, 4.11, 8.93], [-5.49, 4.2, 9.93], [-3.27, 5.48, 9.93], [-5.49, -1.46, 9.93], [-7.12, -1.37, 10.81], [-4.75, -2.74, 11.27], [-6.4, -0.11, 12.11], [-1.45, 2.74, 12.11], [-6.4, -2.63, 12.11], [-4.75, 0.0, 12.95], [-7.12, -1.37, 13.43], [-5.48, -1.26, 14.27], [-0.92, 4.11, 14.27], [-3.1, 5.37, 14.27], [-4.75, 5.48, 15.11], [-7.12, 4.11, 15.59], [-4.02, -1.48, 16.43], [-6.2, -2.74, 16.43], [-4.02, 4.22, 16.43], [0.0, 2.74, 17.27], [-4.75, 5.48, 17.75], [-0.73, 1.48, 18.59], [-5.67, -1.37, 18.59], [-0.73, 4.0, 18.59], [-4.76, 0.03, 19.45], [-0.0, 2.74, 19.93], [-6.42, -2.87, 20.72], [-6.2, 0.02, 20.73], [-3.87, -1.3, 20.84], [-4.76, 5.43, 21.78], [-7.11, 4.1, 22.04], [-5.53, 4.17, 22.8], [-3.22, 5.42, 22.92], [-5.47, -1.42, 22.72], [-7.02, -1.41, 23.46], [-2.37, -1.37, 7.59], [-1.57, 5.38, 7.79], [-1.5, 0.06, 7.79], [-6.43, 2.78, 7.79], [-7.12, 1.37, 8.67], [-4.75, -0.0, 8.93], [-0.74, 4.2, 9.93], [-5.65, 1.37, 9.93], [-0.74, 6.76, 9.93], [-2.37, 6.85, 10.81], [-0.0, 5.48, 11.27], [-1.65, -0.11, 12.11], [-3.83, -1.37, 12.11], [-1.65, 5.6, 12.11], [0.0, 8.23, 12.95], [-2.37, 6.85, 13.43], [-0.73, 6.97, 14.27], [-3.29, 0.0, 14.27], [-5.48, 1.26, 14.27], [0.0, 5.48, 15.11], [-2.37, 4.11, 15.59], [-6.4, 2.63, 16.43], [-1.45, 5.48, 16.43], [-6.4, 0.11, 16.43], [-2.37, 6.85, 17.27], [-7.12, 1.37, 17.75], [-3.1, 5.6, 18.59], [-0.92, 6.85, 18.59], [-3.1, -0.11, 18.59], [-7.09, 4.12, 19.43], [-2.36, 6.85, 19.78], [-1.65, 5.45, 20.83], [-1.56, -0.07, 20.85], [-6.43, 2.82, 20.73], [-7.09, 1.36, 21.77], [-2.41, 4.04, 22.13], [-0.79, 4.16, 22.97], [-5.64, 1.35, 22.96], [-0.78, 6.78, 22.91], [-2.44, -1.38, 22.31], [-2.1, 2.93, 35.24], [-6.86, -1.19, 35.28], [-4.5, 0.87, 35.31], [-0.91, 4.98, 33.16], [-3.35, 2.93, 33.24], [-5.72, -1.19, 33.21], [-4.6, 0.87, 31.21], [-2.17, 2.92, 31.19], [-6.0, -1.17, 29.53], [-3.57, -1.15, 29.26], [-1.24, 4.99, 29.18], [-4.83, 0.84, 27.47], [-7.22, -1.08, 27.44], [-2.46, 2.94, 27.17], [-0.86, 5.41, 25.04], [-6.13, -1.92, 25.63], [-2.1, -1.19, 35.24], [-6.86, 2.92, 35.28], [-4.5, 4.98, 35.31], [-0.91, 0.87, 33.16], [-3.35, -1.19, 33.24], [-5.72, 2.92, 33.21], [-4.6, 4.98, 31.21], [-2.17, -1.19, 31.19], [-6.01, 2.92, 29.61], [-3.59, 2.88, 29.28], [-1.21, 0.88, 29.23], [-4.69, 4.99, 27.63], [-7.08, 2.89, 27.48], [-2.35, -1.16, 27.19], [-1.87, 0.84, 25.01], [-6.19, 3.75, 25.54]], "largest_force_eV_per_A": 0.052}, "notes_on_the_results": {"known_limit": "Against measurements of liquid metals on crystals with a gap, this method's works of separation did worse than predicting no change. They are those of ideal, clean faces, and can be many times the measured ones, above all on diamond, SiC and nitrides. Our DFT code often warns that a k-mesh, which is shifted off Γ, lacks the crystal's symmetry. For 107 bulk crystals with that warning, the HSE06 gaps were within 0.1 eV of VASP's. Its effect on the slabs is untested. ", "warnings": ["The joined cell has rearranged, moving an atom of Al in Al₂O₃ by 1.4 Å, and another search could end elsewhere."]}, "run_times": ["structure search with the learned potential PET-MAD and D3 (152 atoms): 529 s on 16 vCPUs (AMD EPYC).", "r²SCAN+rVV10 potentials and edges of a bulk crystal in our DFT code (10 atoms): 8 s on 16 vCPUs (AMD EPYC).", "HSE06 band edges of a bulk crystal in our DFT code (10 atoms): 20 s on 16 vCPUs (Intel Xeon).", "r²SCAN+rVV10 relaxation of a slab in our DFT code, 4 runs (32 to 152 atoms): 130 to 1,458 s each on 16 vCPUs (AMD EPYC, Intel Xeon).", "r²SCAN+rVV10 single point of a slab in our DFT code, 4 runs (32 to 152 atoms): 191 to 2,989 s each on 16 vCPUs (AMD EPYC, Intel Xeon).", "r²SCAN+rVV10 relaxation of a slab in our DFT code (120 atoms): 109 s on 16 vCPUs (Intel Xeon).", "r²SCAN+rVV10 single point of a slab in our DFT code (120 atoms): 143 s on 16 vCPUs (Intel Xeon)."]}